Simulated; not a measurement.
{"series": "Ordered monolayers: R = 1H,1H,2H,2H-perfluorodecyl; bare Mo(110); 2.86 molecules per nm²", "what_changes": "the head", "about": "These values are gathered from the members' own records, and the series may have further members that aren't given here. A pair of members is compared in the methods that have both. The methods disagree on it if two put it in opposite orders, each by more than any stated margin, and it's otherwise too close to tell if one is within that margin. Signs are counted likewise. A percentage is null where the mean size is within the margin. Agreement between methods doesn't show that they're right.", "quantities": [{"quantity": "the energy of the equation, per molecule, in eV", "methods_and_checks": ["Plane-wave PAW DFT in VASP 6.6.1, at 0 K with no vibrations. rev-vdW-DF2 relaxed the structures, and r²SCAN+rVV10, optB88-vdW and BEEF-vdW are single points on those. These calculations missed our marks against measured monolayers, as their changes of work function are off by 69 to 87%, mostly too negative, and their energies are unchecked. A second, harder search of 55 random layers found a packing over 0.1 eV lower for 3 of them, by up to 0.3 eV (16%). It moved their changes of work function, which depend strongly on the packing, by about 0.14 eV (12%) on average, and by up to 1.6 eV."], "members": [{"member": "R–COOH → RCOO* + ½ H₂", "note": "A carboxylate has bent over, and binds through its carbon too, with two single C–O bonds. Its dipole is unlike the upright form's.", "rev-vdW-DF2": -2.93, "r²SCAN+rVV10": -3.23, "optB88-vdW": -3.45, "BEEF-vdW": -2.54}, {"member": "R–C≡CH → RCC* + ½ H₂", "rev-vdW-DF2": -4.07, "r²SCAN+rVV10": -4.49, "optB88-vdW": -4.38, "BEEF-vdW": -3.8}, {"member": "R–NH₂ → RNH₂*", "rev-vdW-DF2": -1.86, "r²SCAN+rVV10": -2.14, "optB88-vdW": -2.35, "BEEF-vdW": -1.72}, {"member": "R–OH → RO* + ½ H₂", "rev-vdW-DF2": -2.38, "r²SCAN+rVV10": -2.67, "optB88-vdW": -2.92, "BEEF-vdW": -2.29}, {"member": "R–PO(OH)₂ → RPO₃* + H₂", "rev-vdW-DF2": -3.88, "r²SCAN+rVV10": -4.25, "optB88-vdW": -4.48, "BEEF-vdW": -3.66}, {"member": "R–PO(OH)₂ → RPO₃H* + ½ H₂", "rev-vdW-DF2": -3.36, "r²SCAN+rVV10": -3.71, "optB88-vdW": -3.93, "BEEF-vdW": -3.14}, {"member": "R–SH → RS* + ½ H₂", "rev-vdW-DF2": -3.17, "r²SCAN+rVV10": -3.5, "optB88-vdW": -3.58, "BEEF-vdW": -3.06}, {"member": "R–SO₃H → RSO₃* + ½ H₂", "rev-vdW-DF2": -3.08, "r²SCAN+rVV10": -3.45, "optB88-vdW": -3.67, "BEEF-vdW": -2.97}], "agreement": {"margin": 0.1, "all methods": {"on_each_member's_sign": {"agree": 8, "disagree": 0}, "on_each_pair's_order": {"agree": 25, "disagree": 0, "too_close_to_tell": 3}}, "r²SCAN+rVV10 against rev-vdW-DF2": {"on_each_member's_sign": {"agree": 8, "disagree": 0}, "on_each_pair's_order": {"agree": 27, "disagree": 0, "too_close_to_tell": 1}, "mean_difference": -0.339, "mean_absolute_difference_as_percent_of_the_mean_size": 11.0, "mean_absolute_difference_in_changes_between_members_as_percent_of_their_mean_size": 6.6}, "optB88-vdW against rev-vdW-DF2": {"on_each_member's_sign": {"agree": 8, "disagree": 0}, "on_each_pair's_order": {"agree": 26, "disagree": 0, "too_close_to_tell": 2}, "mean_difference": -0.504, "mean_absolute_difference_as_percent_of_the_mean_size": 16.3, "mean_absolute_difference_in_changes_between_members_as_percent_of_their_mean_size": 13.1}, "BEEF-vdW against rev-vdW-DF2": {"on_each_member's_sign": {"agree": 8, "disagree": 0}, "on_each_pair's_order": {"agree": 26, "disagree": 0, "too_close_to_tell": 2}, "mean_difference": 0.194, "mean_absolute_difference_as_percent_of_the_mean_size": 6.3, "mean_absolute_difference_in_changes_between_members_as_percent_of_their_mean_size": 13.6}}}, {"quantity": "the change of work function, in eV", "methods_and_checks": ["Plane-wave PAW DFT in VASP 6.6.1, at 0 K with no vibrations. rev-vdW-DF2 relaxed the structures, and r²SCAN+rVV10, optB88-vdW and BEEF-vdW are single points on those. These calculations missed our marks against measured monolayers, as their changes of work function are off by 69 to 87%, mostly too negative, and their energies are unchecked. A second, harder search of 55 random layers found a packing over 0.1 eV lower for 3 of them, by up to 0.3 eV (16%). It moved their changes of work function, which depend strongly on the packing, by about 0.14 eV (12%) on average, and by up to 1.6 eV."], "members": [{"member": "R–COOH → RCOO* + ½ H₂", "note": "A carboxylate has bent over, and binds through its carbon too, with two single C–O bonds. Its dipole is unlike the upright form's.", "rev-vdW-DF2": 0.2, "r²SCAN+rVV10": 0.14, "optB88-vdW": 0.24, "BEEF-vdW": 0.34}, {"member": "R–C≡CH → RCC* + ½ H₂", "rev-vdW-DF2": 0.45, "r²SCAN+rVV10": 0.41, "optB88-vdW": 0.48, "BEEF-vdW": 0.58}, {"member": "R–NH₂ → RNH₂*", "rev-vdW-DF2": -1.17, "r²SCAN+rVV10": -1.26, "optB88-vdW": -1.17, "BEEF-vdW": -1.09}, {"member": "R–OH → RO* + ½ H₂", "rev-vdW-DF2": -0.68, "r²SCAN+rVV10": -0.74, "optB88-vdW": -0.67, "BEEF-vdW": -0.57}, {"member": "R–PO(OH)₂ → RPO₃* + H₂", "rev-vdW-DF2": -0.85, "r²SCAN+rVV10": -0.89, "optB88-vdW": -0.81, "BEEF-vdW": -0.68}, {"member": "R–PO(OH)₂ → RPO₃H* + ½ H₂", "rev-vdW-DF2": -0.84, "r²SCAN+rVV10": -0.9, "optB88-vdW": -0.82, "BEEF-vdW": -0.72}, {"member": "R–SH → RS* + ½ H₂", "rev-vdW-DF2": -0.16, "r²SCAN+rVV10": -0.22, "optB88-vdW": -0.14, "BEEF-vdW": -0.03}, {"member": "R–SO₃H → RSO₃* + ½ H₂", "rev-vdW-DF2": -1.58, "r²SCAN+rVV10": -1.68, "optB88-vdW": -1.55, "BEEF-vdW": -1.42}], "agreement": {"margin": 0.3, "all methods": {"on_each_member's_sign": {"agree": 6, "disagree": 0, "too_close_to_tell": 2}, "on_each_pair's_order": {"agree": 24, "disagree": 0, "too_close_to_tell": 4}}, "r²SCAN+rVV10 against rev-vdW-DF2": {"on_each_member's_sign": {"agree": 6, "disagree": 0, "too_close_to_tell": 2}, "on_each_pair's_order": {"agree": 24, "disagree": 0, "too_close_to_tell": 4}, "mean_difference": -0.0638, "mean_absolute_difference_as_percent_of_the_mean_size": 8.6, "mean_absolute_difference_in_changes_between_members_as_percent_of_their_mean_size": 2.9}, "optB88-vdW against rev-vdW-DF2": {"on_each_member's_sign": {"agree": 6, "disagree": 0, "too_close_to_tell": 2}, "on_each_pair's_order": {"agree": 24, "disagree": 0, "too_close_to_tell": 4}, "mean_difference": 0.0237, "mean_absolute_difference_as_percent_of_the_mean_size": 3.2, "mean_absolute_difference_in_changes_between_members_as_percent_of_their_mean_size": 2.0}, "BEEF-vdW against rev-vdW-DF2": {"on_each_member's_sign": {"agree": 6, "disagree": 0, "too_close_to_tell": 2}, "on_each_pair's_order": {"agree": 24, "disagree": 0, "too_close_to_tell": 4}, "mean_difference": 0.13, "mean_absolute_difference_as_percent_of_the_mean_size": 17.5, "mean_absolute_difference_in_changes_between_members_as_percent_of_their_mean_size": 4.0}}}]}